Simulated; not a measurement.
{"material": "Im-3 IrAs₃(110) on P2₁/c As₂S₃(010)", "family": "junctions of semiconductors and insulators", "design": {"substrate": "As2S3", "film": "IrAs3", "fit": 1}, "method": "One abrupt interface between two stoichiometric slabs in vacuum, at 0 K, with the film strained to the substrate. Indices are on the axes of each space group's standard setting. Each crystal was relaxed beforehand in r²SCAN+rVV10 in VASP. The learned potential PET-MAD ranked its faces and endings, and with D3 chose the arrangement, and but for magnetic metals and some other magnets set the film's thinning and inner displacements and each slab's far face, which DFT holds as they are. r²SCAN+rVV10 in our DFT code (PAW, 480 eV, dipole correction) relaxed up to 6 Å on each side of the interface, and the same atoms of each slab alone, for up to three pairs of endings. The values are those of the pair with the highest work of separation less the cost of its two cuts, which is the potential's less what the bare slabs gain in DFT. Band edges are those of the unstrained bulk crystals in HSE06, plus any spin–orbit shift from r²SCAN in VASP, lined up by the atoms' potentials in each slab's middle, and followed to the interface along any field there.", "check_against_measurements": {"summary": "The valence offsets were compared with published measurements on 103 pairs, whatever face was measured, and the conduction offsets on 40, many of them derived from measured gaps. They were 0.91 and 0.93 eV off (root mean square). Half of the valence offsets were within 0.38 eV, but 19 missed by over 1 eV, and the worst by 3.9 eV. Sorted afterwards, those with a face that is said to be made neutral by a partly filled plane, or with a warning of a field, did no better than predicting no change, and those with a gap of over 6 eV were about 1.2 eV off. The work and the dipole are unchecked. About a fifth of the library was added after this comparison: most of its magnets, ordered alloys and semimetals, every crystal of over 24 atoms, and those with Pr, Nd or a noble gas.", "properties": {"valence offset": {"bar": "missed, with a mean error in a change of 0.92 eV, against a bar of 0.35 and 1.76 for predicting no change", "least_change_taken_as_resolved": "0.95 eV"}, "conduction offset": {"bar": "missed, with a mean error in a change of 0.70 eV, against a bar of 0.35 and 1.42 for predicting no change", "least_change_taken_as_resolved": "0.95 eV"}}}, "warnings": ["Nothing tests how far the two crystals would react in time, or whether this interface could be grown. Other faces, endings or oxygen contents can give very different values."], "caution": "Some of these results are doubtful; see the notes after them.", "substrate": {"formula": "As2S3", "space_group": "P2_1/c", "lattice_lengths_A": [4.258, 9.609, 12.206], "face": "(010)", "cells_in_the_ending": 1, "outer_planes_before_relaxing": "S₂, As₂S at 0.9 Å, As₂S at 2.0 Å, S₂ at 2.7 Å", "on_the_relaxed_bare_face": "each element's outermost atom lies at a depth of 0.0 Å for S and 0.7 Å for As", "hse06_gap_eV": 2.7, "r2scan_rvv10_gap_without_spin_orbit_coupling_eV": 2.06, "spin_orbit_coupling_included": true, "bare_ionisation_energy_eV": 6.29, "bare_electron_affinity_eV": 3.59}, "film": {"formula": "IrAs3", "space_group": "Im-3", "lattice_lengths_A": [8.492, 8.492, 8.492], "face": "(110)", "cells_in_the_ending": 1, "outer_planes_before_relaxing": "Ir, As₂ at 0.9 Å, As at 1.2 Å, As₂ at 2.1 Å (the cut goes through a plane of Ir₂, and leaves it partly filled, with Ir)", "on_the_relaxed_bare_face": "each element's outermost atom lies at a depth of 0.0 Å for Ir and 0.5 Å for As", "note": "The lattice lengths are the unstrained crystal's, and the bare levels the strained film's.", "hse06_gap_eV": 0.73, "r2scan_rvv10_gap_without_spin_orbit_coupling_eV": 0.4, "spin_orbit_coupling_included": true, "bare_ionisation_energy_eV": 4.03, "bare_electron_affinity_eV": 3.3}, "fit": "2 cells of IrAs₃(110) on 2 of As₂S₃(010), with [001] along [100], in 97.7 Å² and 208 atoms; the film is strained by +0.3% and −4.5% in the plane and +2.0% along its normal", "values": {"valence_offset_eV": 2.02, "conduction_offset_eV": 0.04, "work_of_separation_J_per_m2": 0.95, "shortest_distance_across_A": 2.35, "interface_dipole_eV": -0.24, "alignment": "between types I and II, as the two conduction edges are nearly level"}, "standard_errors": {}, "definitions": {"valence_offset_eV": "The film's valence edge less the substrate's.", "conduction_offset_eV": "The film's conduction edge less the substrate's.", "work_of_separation_J_per_m2": "The energy to part the interface into two relaxed slabs, with the film still strained.", "shortest_distance_across_A": "The shortest distance between an atom of the substrate and one of the film.", "interface_dipole_eV": "How far joining raises the film's levels against the substrate's, from where a common vacuum level puts them."}, "search": ["the learned potential PET-MAD, with D3's dispersion, relaxed 32 placings of 2 pairs of endings, and has a work of separation of 1.02 J/m² for this one", "As₂S₃ ends, before relaxing and in one cell of its face, in S₂, As₂S at 0.9 Å, As₂S at 2.0 Å, S₂ at 2.7 Å", "IrAs₃ ends, before relaxing and in one cell of its face, in Ir, As₂ at 0.9 Å, As at 1.2 Å, As₂ at 2.1 Å (the cut goes through a plane of Ir₂, and leaves it partly filled, with Ir)"], "other_endings": ["in the same DFT with IrAs₃ ending in IrAs, As₂ at 0.9 Å, As at 1.8 Å, As₂ at 2.1 Å (the cut goes through a plane of Ir₂As₂, and leaves it partly filled, with IrAs), which ranks 0.35 J/m² behind: valence offset +1.87 eV, conduction offset −0.10 eV, dipole −0.14 eV and work of separation 0.80 J/m², with a bare ionisation energy of 4.28 eV for IrAs₃ and Ir–S nearest across (its joined cell's furthest atom, of As, moved 1.56 Å; less sure, for states deep in a bare slab's gap, a rearranged joined cell and the start of a reaction or of mixing)"], "bonding": "shortest distance across 2.35 Å (Ir–S, the film's atom first); contacts within 1.17 times their covalent radii and 0.7 Å of both atoms' shortest: Ir–S 4.1 per nm² at 2.35–2.45 Å, As–S 1.0 per nm² at 2.36 Å, Ir–As 1.0 per nm² at 2.61 Å", "structure": {"cell_A": [[8.516, 0.0, 0.0], [-0.088, 11.472, 0.0], [0.0, 0.0, 56.0]], "symbols": "S S As As S S As As S S S S As As S S As As S S S S As As S S As As S S S S As As S S As As S S S S As As S S As As S S S S As As S S As As S S S S As As S S As As S S S S As As S S As As S S Ir As As As As As As Ir Ir As As As As As As Ir Ir As As As As As As Ir Ir As As As As As As Ir Ir As As As As As As Ir Ir As As As As As As Ir Ir As As As As As As Ir Ir As As As As As As Ir Ir As As As As As As Ir Ir As As As As As As Ir Ir As As As As As As Ir Ir As As As As As As Ir Ir As As As As As As Ir Ir As As As As As As Ir Ir As As As As As As Ir Ir As As As As As As Ir", "substrate_atoms": 80, "positions_from_the_learned_potential_A": [[0.11, 9.72, 6.8], [0.16, 4.65, 6.9], [1.6, 11.31, 7.48], [1.66, 3.08, 7.58], [2.47, 7.18, 7.8], [0.38, 1.44, 8.52], [3.75, 8.82, 8.78], [3.77, 5.61, 8.84], [2.23, 10.38, 9.43], [2.28, 4.01, 9.55], [2.02, 7.48, 11.61], [2.08, 1.14, 11.79], [0.55, 5.89, 12.34], [0.57, 2.69, 12.46], [3.93, 10.07, 12.61], [1.84, 4.33, 13.44], [2.65, 8.43, 13.58], [2.72, 0.15, 13.71], [4.16, 6.88, 14.26], [4.2, 1.75, 14.44], [-0.03, 9.72, 16.41], [0.0, 4.6, 16.59], [1.45, 11.32, 17.14], [1.51, 3.04, 17.27], [2.33, 7.14, 17.41], [0.24, 1.4, 18.25], [3.6, 8.78, 18.39], [3.62, 5.58, 18.51], [2.09, 10.33, 19.06], [2.14, 3.99, 19.24], [2.07, 7.49, 21.5], [3.06, 0.55, 21.7], [0.45, 6.24, 22.4], [1.27, 1.97, 21.84], [4.73, 9.92, 23.07], [2.08, 3.75, 22.99], [2.58, 8.27, 23.71], [3.52, 0.15, 23.87], [4.36, 6.81, 24.13], [5.05, 1.85, 24.15], [4.37, 9.72, 6.8], [4.42, 4.65, 6.9], [5.86, 11.31, 7.48], [5.92, 3.08, 7.58], [6.73, 7.18, 7.8], [4.64, 1.44, 8.52], [8.01, 8.82, 8.78], [8.03, 5.61, 8.84], [6.49, 10.38, 9.43], [6.54, 4.01, 9.55], [6.28, 7.48, 11.61], [6.34, 1.14, 11.79], [4.81, 5.89, 12.34], [4.83, 2.69, 12.46], [8.18, 10.07, 12.61], [6.1, 4.33, 13.44], [6.91, 8.43, 13.58], [6.98, 0.15, 13.71], [8.42, 6.88, 14.26], [8.46, 1.75, 14.44], [4.23, 9.72, 16.41], [4.26, 4.6, 16.59], [5.7, 11.32, 17.14], [5.77, 3.04, 17.27], [6.59, 7.14, 17.41], [4.5, 1.4, 18.25], [7.86, 8.78, 18.39], [7.88, 5.58, 18.51], [6.35, 10.33, 19.06], [6.4, 3.99, 19.24], [6.06, 7.59, 21.22], [6.68, 1.3, 21.28], [4.87, 5.9, 22.0], [5.11, 2.7, 22.04], [8.27, 9.95, 22.21], [6.4, 4.47, 22.85], [7.3, 8.16, 23.09], [7.0, 0.11, 23.24], [1.04, 6.67, 24.58], [0.61, 1.14, 23.88], [1.36, 8.7, 49.2], [2.25, 6.6, 48.69], [4.71, 7.1, 48.57], [3.48, 3.11, 48.36], [2.2, 9.62, 47.28], [4.63, 9.39, 47.31], [3.5, 1.36, 46.58], [5.57, 5.93, 46.46], [1.32, 5.84, 46.51], [3.47, 4.73, 46.43], [4.61, 7.83, 45.41], [2.16, 7.83, 45.48], [3.46, 3.05, 44.64], [0.46, 5.06, 44.33], [6.42, 5.08, 44.32], [1.33, 3.01, 43.4], [1.28, 8.74, 43.4], [6.41, 6.68, 42.48], [0.46, 6.67, 42.48], [3.41, 8.71, 42.18], [2.22, 3.86, 41.28], [4.67, 3.87, 41.29], [3.43, 7.05, 40.39], [1.31, 5.87, 40.34], [5.56, 5.87, 40.34], [3.4, 10.44, 40.29], [4.69, 2.15, 39.39], [2.25, 2.14, 39.38], [3.41, 8.78, 38.49], [4.72, 5.07, 38.19], [2.15, 5.07, 38.19], [1.28, 8.74, 37.27], [1.32, 3.01, 37.27], [2.15, 6.68, 36.35], [4.71, 6.67, 36.35], [3.46, 2.97, 36.06], [2.18, 9.59, 35.15], [4.63, 9.6, 35.17], [3.47, 1.31, 34.26], [5.56, 5.87, 34.21], [1.31, 5.87, 34.21], [3.44, 4.7, 34.16], [4.65, 7.89, 33.26], [2.2, 7.88, 33.25], [3.45, 3.05, 32.36], [0.46, 5.07, 32.06], [6.41, 5.07, 32.06], [1.33, 3.01, 31.14], [1.28, 8.74, 31.14], [6.41, 6.68, 30.22], [0.44, 6.68, 30.25], [3.41, 8.71, 29.92], [2.17, 3.89, 29.04], [4.61, 3.89, 29.14], [3.49, 7.02, 28.15], [1.32, 5.93, 28.1], [5.57, 5.81, 28.07], [3.42, 10.44, 28.0], [4.62, 2.33, 27.23], [2.16, 2.14, 27.13], [3.51, 8.71, 26.27], [4.76, 4.62, 26.04], [2.2, 5.02, 26.03], [1.28, 3.05, 25.11], [5.66, 2.96, 49.2], [6.55, 0.87, 48.69], [0.49, 1.36, 48.57], [7.69, 8.84, 48.36], [6.51, 3.88, 47.28], [0.42, 3.66, 47.31], [7.71, 7.1, 46.58], [1.36, 0.2, 46.46], [5.62, 0.1, 46.51], [7.69, 10.46, 46.43], [0.39, 2.1, 45.41], [6.46, 2.09, 45.48], [7.67, 8.78, 44.64], [4.68, 10.8, 44.33], [2.12, 10.81, 44.32], [5.54, 8.74, 43.4], [5.58, 3.01, 43.4], [2.19, 0.94, 42.48], [4.76, 0.94, 42.48], [7.71, 2.97, 42.18], [6.44, 9.59, 41.28], [0.37, 9.6, 41.29], [7.73, 1.31, 40.39], [5.61, 0.14, 40.34], [1.35, 0.14, 40.34], [7.7, 4.7, 40.29], [0.39, 7.89, 39.39], [6.46, 7.88, 39.38], [7.71, 3.05, 38.49], [0.41, 10.8, 38.19], [6.36, 10.81, 38.19], [5.58, 3.01, 37.27], [5.54, 8.74, 37.27], [6.45, 0.94, 36.35], [0.5, 0.94, 36.35], [7.67, 8.71, 36.06], [6.48, 3.86, 35.15], [0.41, 3.87, 35.17], [7.69, 7.05, 34.26], [1.35, 0.14, 34.21], [5.61, 0.14, 34.21], [7.65, 10.44, 34.16], [0.43, 2.15, 33.26], [6.5, 2.14, 33.25], [7.67, 8.78, 32.36], [4.67, 10.8, 32.06], [2.11, 10.81, 32.06], [5.54, 8.74, 31.14], [5.58, 3.01, 31.14], [2.2, 0.95, 30.21], [4.76, 0.94, 30.21], [7.71, 2.95, 29.92], [6.37, 9.61, 28.98], [0.3, 9.65, 29.16], [7.77, 1.3, 28.11], [5.62, 0.17, 28.02], [1.35, 0.08, 28.07], [7.73, 4.66, 28.02], [0.36, 8.06, 27.3], [6.46, 7.81, 27.08], [7.7, 2.99, 26.25], [0.51, 10.29, 26.05], [6.6, 10.72, 25.92], [5.62, 8.69, 24.99]], "relaxed_positions_A": [[0.11, 9.72, 6.8], [0.16, 4.65, 6.9], [1.6, 11.31, 7.48], [1.66, 3.08, 7.58], [2.47, 7.18, 7.8], [0.38, 1.44, 8.52], [3.75, 8.82, 8.78], [3.77, 5.61, 8.84], [2.23, 10.38, 9.43], [2.28, 4.01, 9.55], [2.02, 7.48, 11.61], [2.08, 1.14, 11.79], [0.55, 5.89, 12.34], [0.57, 2.69, 12.46], [3.93, 10.07, 12.61], [1.84, 4.33, 13.44], [2.65, 8.43, 13.58], [2.72, 0.15, 13.71], [4.16, 6.88, 14.26], [4.2, 1.75, 14.44], [-0.03, 9.72, 16.41], [0.0, 4.6, 16.59], [1.45, 11.32, 17.14], [1.51, 3.04, 17.27], [2.33, 7.14, 17.41], [0.24, 1.4, 18.25], [3.6, 8.78, 18.39], [3.62, 5.58, 18.51], [2.09, 10.33, 19.06], [2.14, 3.99, 19.24], [2.16, 7.49, 21.46], [3.08, 0.55, 21.72], [0.59, 6.23, 22.42], [1.35, 2.02, 21.86], [4.69, 9.85, 23.09], [2.23, 3.69, 23.09], [2.68, 8.37, 23.62], [3.58, 0.18, 23.89], [4.4, 6.83, 24.1], [5.19, 1.78, 24.14], [4.37, 9.72, 6.8], [4.42, 4.65, 6.9], [5.86, 11.31, 7.48], [5.92, 3.08, 7.58], [6.73, 7.18, 7.8], [4.64, 1.44, 8.52], [8.01, 8.82, 8.78], [8.03, 5.61, 8.84], [6.49, 10.38, 9.43], [6.54, 4.01, 9.55], [6.28, 7.48, 11.61], [6.34, 1.14, 11.79], [4.81, 5.89, 12.34], [4.83, 2.69, 12.46], [8.18, 10.07, 12.61], [6.1, 4.33, 13.44], [6.91, 8.43, 13.58], [6.98, 0.15, 13.71], [8.42, 6.88, 14.26], [8.46, 1.75, 14.44], [4.23, 9.72, 16.41], [4.26, 4.6, 16.59], [5.7, 11.32, 17.14], [5.77, 3.04, 17.27], [6.59, 7.14, 17.41], [4.5, 1.4, 18.25], [7.86, 8.78, 18.39], [7.88, 5.58, 18.51], [6.35, 10.33, 19.06], [6.4, 3.99, 19.24], [6.14, 7.58, 21.24], [6.81, 1.31, 21.2], [4.94, 5.87, 22.0], [5.27, 2.69, 22.0], [8.35, 9.9, 22.16], [6.51, 4.48, 22.82], [7.38, 8.16, 23.12], [7.09, 0.1, 23.21], [1.09, 6.61, 24.64], [0.63, 1.13, 23.87], [1.33, 8.68, 49.22], [2.23, 6.58, 48.72], [4.68, 7.08, 48.6], [3.45, 3.09, 48.39], [2.18, 9.6, 47.31], [4.61, 9.37, 47.34], [3.47, 1.34, 46.61], [5.55, 5.91, 46.49], [1.29, 5.81, 46.54], [3.45, 4.71, 46.45], [4.58, 7.81, 45.44], [2.14, 7.8, 45.51], [3.43, 3.03, 44.67], [0.44, 5.04, 44.35], [6.4, 5.06, 44.35], [1.3, 2.99, 43.42], [1.26, 8.72, 43.42], [6.38, 6.66, 42.51], [0.43, 6.65, 42.51], [3.39, 8.69, 42.21], [2.2, 3.84, 41.31], [4.65, 3.85, 41.32], [3.41, 7.03, 40.41], [1.28, 5.85, 40.36], [5.54, 5.85, 40.36], [3.37, 10.41, 40.31], [4.67, 2.13, 39.41], [2.22, 2.12, 39.4], [3.39, 8.76, 38.51], [4.69, 5.05, 38.22], [2.13, 5.05, 38.21], [1.26, 8.72, 37.3], [1.3, 2.99, 37.3], [2.13, 6.66, 36.38], [4.69, 6.65, 36.38], [3.43, 2.95, 36.08], [2.15, 9.57, 35.18], [4.6, 9.58, 35.19], [3.45, 1.29, 34.29], [5.54, 5.85, 34.24], [1.28, 5.85, 34.23], [3.42, 4.68, 34.19], [4.63, 7.87, 33.29], [2.18, 7.86, 33.27], [3.43, 3.03, 32.39], [0.44, 5.05, 32.09], [6.39, 5.05, 32.09], [1.3, 2.99, 31.17], [1.26, 8.72, 31.17], [6.39, 6.66, 30.24], [0.43, 6.66, 30.26], [3.39, 8.67, 29.94], [2.15, 3.88, 29.08], [4.59, 3.87, 29.15], [3.47, 6.99, 28.15], [1.3, 5.9, 28.11], [5.55, 5.78, 28.09], [3.4, 10.4, 28.01], [4.61, 2.31, 27.23], [2.14, 2.12, 27.17], [3.53, 8.68, 26.28], [4.82, 4.62, 26.01], [2.18, 5.03, 26.01], [1.28, 3.04, 25.13], [5.64, 2.94, 49.22], [6.53, 0.85, 48.72], [0.47, 1.34, 48.6], [7.67, 8.82, 48.39], [6.48, 3.86, 47.31], [0.39, 3.64, 47.34], [7.69, 7.08, 46.61], [1.33, 0.18, 46.49], [5.59, 0.08, 46.54], [7.66, 10.44, 46.45], [0.37, 2.08, 45.44], [6.44, 2.07, 45.51], [7.65, 8.76, 44.67], [4.65, 10.78, 44.35], [2.1, 10.79, 44.35], [5.52, 8.72, 43.42], [5.56, 2.99, 43.42], [2.17, 0.92, 42.51], [4.74, 0.92, 42.51], [7.69, 2.95, 42.21], [6.41, 9.57, 41.31], [0.35, 9.58, 41.32], [7.71, 1.29, 40.41], [5.59, 0.12, 40.36], [1.33, 0.12, 40.36], [7.68, 4.68, 40.31], [0.37, 7.87, 39.41], [6.44, 7.86, 39.4], [7.69, 3.03, 38.51], [0.39, 10.78, 38.22], [6.34, 10.79, 38.21], [5.56, 2.99, 37.3], [5.52, 8.72, 37.3], [6.43, 0.92, 36.38], [0.48, 0.92, 36.38], [7.65, 8.69, 36.08], [6.46, 3.84, 35.18], [0.39, 3.85, 35.19], [7.67, 7.03, 34.29], [1.33, 0.12, 34.24], [5.59, 0.12, 34.23], [7.63, 10.41, 34.19], [0.41, 2.13, 33.29], [6.48, 2.12, 33.27], [7.64, 8.76, 32.39], [4.65, 10.78, 32.09], [2.08, 10.79, 32.09], [5.52, 8.72, 31.17], [5.56, 2.99, 31.17], [2.17, 0.93, 30.24], [4.74, 0.92, 30.23], [7.69, 2.92, 29.95], [6.35, 9.59, 29.02], [0.28, 9.63, 29.17], [7.73, 1.26, 28.14], [5.59, 0.14, 28.05], [1.33, 0.05, 28.09], [7.71, 4.63, 28.05], [0.36, 8.05, 27.31], [6.47, 7.79, 27.1], [7.7, 2.94, 26.29], [0.49, 10.3, 26.04], [6.57, 10.77, 25.89], [5.65, 8.67, 25.01]], "largest_force_eV_per_A": 0.031}, "notes_on_the_results": {"warnings": ["IrAs₃'s bare levels, and so the dipole, are those of its partly filled plane, and may be far from a real surface's. So may the line-up, where the crystals hardly bond.", "The joined cell has rearranged, moving an atom of S in As₂S₃ by 1.4 Å, and another search could end elsewhere.", "The crystals have begun to react or mix, and the values include that. These atoms have lost at least half of their shortest bonds to their own crystal, and are bonded to the other: 1 S of As₂S₃ (from As to Ir)."]}, "run_times": ["structure search with the learned potential PET-MAD and D3 (208 atoms): 433 s on 16 vCPUs (AMD EPYC).", "r²SCAN+rVV10 potentials and edges of a bulk crystal in our DFT code, 2 runs (16 to 20 atoms): 7 to 8 s each on 16 vCPUs (AMD EPYC).", "HSE06 band edges of a bulk crystal in our DFT code, 2 runs (16 to 20 atoms): 20 to 31 s each on 16 vCPUs (AMD EPYC).", "r²SCAN+rVV10 relaxation of a slab in our DFT code, 5 runs (80 to 208 atoms): 92 to 3,993 s each on 16 vCPUs (Intel Xeon).", "r²SCAN+rVV10 single point of a slab in our DFT code, 5 runs (80 to 208 atoms): 159 to 856 s each on 16 vCPUs (Intel Xeon)."]}